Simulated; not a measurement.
{"property": "wetting of a surface by a metal: the energies of its first pseudomorphic layers", "metal": "Pt", "substrate": "bare TiN(100)", "series": ["Whole layers on bare TiN(100), by the metal", "Whole layers of Pt, by the substrate"], "slab": "The slab was cut from the bulk crystal, with 8 atomic layers. The lowest 2 are held at the bulk's places. Its cell has 16 atoms. ", "method": "Plane-wave PAW DFT, with a dipole correction, a 16×16 k-mesh shifted off Γ and 0.15 eV of Gaussian smearing, from which the energies are extrapolated to none. r²SCAN+rVV10 (cutoff 570 eV) chose the structures. PBEsol (510 eV), rev-vdW-DF2 (510 eV) and RPBE (510 eV) relaxed those again wherever they give a value, with no wider search. All are on r²SCAN+rVV10's lattice. In the DFT code each final energy had a search for lower electronic states with collinear spins, which doesn't try every magnetic order. There is no spin–orbit, zero-point or thermal term, and no vibrations were calculated. The free atom is in each method's lowest state, which needn't be the real atom's.", "search": "Each layer has one atom in the face's smallest cell. It was relaxed from several symmetric places on each of the lowest stacks so far. Each method then relaxed the best again from a shifted start with no symmetry, while the other places may be saddles. The face's smallest cell allows nothing with a longer period, such as a slightly denser or looser layer, a dislocation, a ripple, or an alloy or antiferromagnetic order within a layer, any of which could lie lower. The clean face is unreconstructed too, which favours wetting where the real one reconstructs.", "definitions": "A layer's energy is the best stack's with it less the best without it, for each atom, over the unstrained bulk metal. If the first is negative, a whole layer is lower than large islands on this bare surface, so the metal wets it in equilibrium. If it's positive, this pseudomorphic layer alone doesn't wet.", "known_errors": "This method missed our own mark against measurements. In r²SCAN+rVV10 the first layer's sign gave the observed growth in 29 of 35 pairs, and wrongly said 'wets' in 1 and 'does not wet' in 5, while guessing that metals alone are wetted gets 29. Most of the latter misses are cobalt's. Real growth needn't be in equilibrium, and no nitride or carbide was among those pairs. On twelve of their own faces, metals' layers, which should be zero, were within 0.04 eV of it (about 1% of their cohesive energies). The smallest cell can hold a layer that isn't stable. ", "doubts": ["Some of these results are doubtful; see the notes after them."], "layers'_energies_over_the_bulk_metal_eV": {"layer 1": {"r²SCAN+rVV10": 0.8, "PBEsol": 1.11, "rev-vdW-DF2": 0.76, "RPBE": 0.59}, "layer 2": {"r²SCAN+rVV10": 0.3, "PBEsol": 0.0, "rev-vdW-DF2": 0.2, "RPBE": 0.31}, "layer 3": {"r²SCAN+rVV10": 0.15, "PBEsol": 0.15, "rev-vdW-DF2": 0.14, "RPBE": 0.12}}, "agreement_on_the_sign": {"layer 1": "all 4 methods agree", "layer 2": "too close to tell, as a value is within 0.04 eV of zero", "layer 3": "all 4 methods agree"}, "first_layer's_change_of_the_surface_energy_J_per_m2": {"r²SCAN+rVV10": 1.44, "PBEsol": 1.99, "rev-vdW-DF2": 1.36, "RPBE": 1.06}, "first_layer's_binding_against_free_atoms_eV": {"r²SCAN+rVV10": 5.31, "PBEsol": 5.31, "rev-vdW-DF2": 5.15, "RPBE": 4.24}, "free_atom's_unpaired_electrons": {"r²SCAN+rVV10": 2.0, "PBEsol": 2.0, "rev-vdW-DF2": 2.0, "RPBE": 2.0}, "bulk_metal_cohesive_energy_eV": {"r²SCAN+rVV10": 6.11, "PBEsol": 6.41, "rev-vdW-DF2": 5.9, "RPBE": 4.83}, "in_r²SCAN+rVV10": {"surface_cell_ang": [[2.485, -1.657], [1.657, 2.485]], "bulk_metal": "fcc, with a = 3.926 Å", "principal_strains_of_the_layers_percent": {"against its own fcc (100)": [7.6, 7.6], "against bcc (100) at the same volume per atom": [-4.1, -4.1]}, "clean_slab": {"work_function_eV": 2.85}, "with 1 layer": {"neighbours_beneath_from_the_first_layer_up": ["1 Ti at 2.30 Å, and straight above Ti at a depth of 2.30 Å"], "top_layer's_other_places_over_this_one_eV": {"2 Ti at 2.57 Å and 2 N at 2.93 Å": 0.17, "1 N at 2.07 Å, and straight above N at a depth of 2.07 Å": 0.34}, "bader_charges_from_the_first_layer_up_e": [-0.38], "Hirshfeld_moments_from_the_first_layer_up_muB": [0.0], "top_layer's_d_band_centre_within_-10_to_8_eV_of_the_Fermi_level_eV": -2.09, "work_function_eV": 4.61, "atoms_ang": ["Ti 0.000 0.000 2.000", "N 2.071 0.414 2.000", "N 0.000 0.000 4.112", "Ti 2.071 0.414 4.112", "Ti 0.000 0.000 6.238", "N 2.071 0.414 6.227", "N 0.000 0.000 8.341", "Ti 2.071 0.414 8.343", "Ti 0.000 0.000 10.466", "N 2.071 0.414 10.453", "N 0.000 0.000 12.573", "Ti 2.071 0.414 12.567", "Ti 0.000 0.000 14.708", "N 2.071 0.414 14.711", "Ti 2.070 0.415 17.048", "N 0.000 0.000 16.738", "Pt 2.071 0.414 19.351"]}, "with 2 layers": {"neighbours_beneath_from_the_first_layer_up": ["1 N at 2.04 Å, and straight above N at a depth of 2.04 Å", "4 Pt at 2.77 Å, and straight above Ti at a depth of 3.68 Å"], "bader_charges_from_the_first_layer_up_e": [-0.15, -0.11], "Hirshfeld_moments_from_the_first_layer_up_muB": [0.0, 0.0], "top_layer's_d_band_centre_within_-10_to_8_eV_of_the_Fermi_level_eV": -1.71, "work_function_eV": 5.77, "atoms_ang": ["Ti 0.000 0.000 2.000", "N 2.071 0.414 2.000", "N 0.000 0.000 4.112", "Ti 2.071 0.414 4.112", "Ti 0.000 0.000 6.238", "N 2.071 0.415 6.227", "N 0.000 0.001 8.341", "Ti 2.072 0.415 8.341", "Ti 0.001 0.001 10.460", "N 2.072 0.415 10.452", "N 0.001 0.002 12.567", "Ti 2.072 0.416 12.553", "Ti 0.001 0.002 14.640", "N 2.072 0.416 14.722", "Ti 2.073 0.416 16.862", "N 0.001 0.002 16.716", "Pt 2.488 -1.652 18.756", "Pt 4.559 -1.239 20.546"]}, "with 3 layers": {"neighbours_beneath_from_the_first_layer_up": ["1 N at 2.07 Å, and straight above N at a depth of 2.07 Å", "4 Pt at 2.82 Å, and straight above Ti at a depth of 3.80 Å", "4 Pt at 2.67 Å, and straight above Pt at a depth of 3.51 Å"], "bader_charges_from_the_first_layer_up_e": [-0.24, 0.03, -0.05], "Hirshfeld_moments_from_the_first_layer_up_muB": [0.07, 0.28, 0.4], "top_layer's_d_band_centre_within_-10_to_8_eV_of_the_Fermi_level_eV": -2.11, "work_function_eV": 5.78, "atoms_ang": ["Ti 0.000 0.000 2.000", "N 2.071 0.414 2.000", "N 0.000 0.000 4.112", "Ti 2.071 0.414 4.112", "Ti 0.000 0.000 6.239", "N 2.071 0.414 6.227", "N 0.000 0.000 8.341", "Ti 2.071 0.414 8.343", "Ti 0.000 -0.001 10.459", "N 2.071 0.414 10.454", "N 0.000 -0.001 12.566", "Ti 2.071 0.413 12.557", "Ti 0.000 -0.001 14.643", "N 2.071 0.413 14.726", "Ti 2.072 0.413 16.855", "N 0.000 -0.002 16.719", "Pt 2.486 -1.659 18.786", "Pt 4.557 -1.245 20.652", "Pt 6.628 -0.831 22.293"]}}, "notes_on_the_results": {"doubts": ["The program questioned the state or energy of the free atom in PBEsol (fractionally_occupied_shell) and the free atom in rev-vdW-DF2 (fractionally_occupied_shell).", "Under the stack of 1 an atom of the substrate moved by 0.4 Å in RPBE, so the energy there includes a change of the substrate itself."]}, "run_times": ["r²SCAN+rVV10 relaxation of a clean slab (16 atoms): 395 s on 16 vCPUs (Intel Xeon).", "r²SCAN+rVV10 relaxation of whole layers, with the search for lower states, in the DFT code, 8 runs (17 to 19 atoms): 145 to 1,080 s each on 16 vCPUs (AMD EPYC, Intel Xeon).", "r²SCAN+rVV10 relaxation of whole layers from a shifted start, with no symmetry, in the DFT code, 7 runs (17 to 19 atoms): 60 to 541 s each on 16 vCPUs (AMD EPYC, Intel Xeon).", "PBEsol relaxation of a clean slab (16 atoms): 13 s on 16 vCPUs (AMD EPYC).", "PBEsol relaxation of whole layers, with the search for lower states, in the DFT code, 3 runs (17 to 19 atoms): 178 to 477 s each on 16 vCPUs (AMD EPYC, Intel Xeon).", "PBEsol relaxation of whole layers from a shifted start, with no symmetry, in the DFT code, 3 runs (17 to 19 atoms): 90 to 199 s each on 16 vCPUs (Intel Xeon).", "rev-vdW-DF2 relaxation of a clean slab (16 atoms): 37 s on 16 vCPUs (Intel Xeon).", "rev-vdW-DF2 relaxation of whole layers, with the search for lower states, in the DFT code, 3 runs (17 to 19 atoms): 250 to 318 s each on 16 vCPUs (AMD EPYC, Intel Xeon).", "rev-vdW-DF2 relaxation of whole layers from a shifted start, with no symmetry, in the DFT code, 3 runs (17 to 19 atoms): 37 to 109 s each on 16 vCPUs (AMD EPYC).", "RPBE relaxation of a clean slab (16 atoms): 23 s on 16 vCPUs (AMD EPYC).", "RPBE relaxation of whole layers, with the search for lower states, in the DFT code, 3 runs (17 to 19 atoms): 155 to 266 s each on 16 vCPUs (AMD EPYC, Intel Xeon).", "RPBE relaxation of whole layers from a shifted start, with no symmetry, in the DFT code, 3 runs (17 to 19 atoms): 62 to 126 s each on 16 vCPUs (AMD EPYC, Intel Xeon).", "r²SCAN+rVV10 single point of a clean slab, with the search for lower states, in the DFT code (16 atoms): 308 s on 16 vCPUs (Intel Xeon).", "r²SCAN+rVV10 states of a free atom in the DFT code (1 atoms): 323 s on 8 vCPUs (AMD EPYC).", "r²SCAN+rVV10 relaxation of a bulk metal in the DFT code (1 atoms): 10 s on 8 vCPUs (AMD EPYC).", "PBEsol single point of a clean slab, with the search for lower states, in the DFT code (16 atoms): 175 s on 16 vCPUs (Intel Xeon).", "PBEsol states of a free atom in the DFT code (1 atoms): 22 s on 8 vCPUs (AMD EPYC).", "PBEsol relaxation of a bulk metal in the DFT code (1 atoms): 7 s on 8 vCPUs (AMD EPYC).", "rev-vdW-DF2 single point of a clean slab, with the search for lower states, in the DFT code (16 atoms): 163 s on 16 vCPUs (Intel Xeon).", "rev-vdW-DF2 states of a free atom in the DFT code (1 atoms): 52 s on 8 vCPUs (AMD EPYC).", "rev-vdW-DF2 relaxation of a bulk metal in the DFT code (1 atoms): 14 s on 8 vCPUs (AMD EPYC).", "RPBE single point of a clean slab, with the search for lower states, in the DFT code (16 atoms): 134 s on 16 vCPUs (AMD EPYC).", "RPBE states of a free atom in the DFT code (1 atoms): 31 s on 8 vCPUs (AMD EPYC).", "RPBE relaxation of a bulk metal in the DFT code (1 atoms): 9 s on 8 vCPUs (AMD EPYC)."]}